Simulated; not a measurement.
{"formula": "Ag(IO3)2", "space_group": "P2_1", "property": "orbital make-up of the electronic states", "method": {"name": "r²SCAN, with Löwdin's projections of the states", "program": "our DFT code", "known_error": "In our tests on 61 crystals, our DFT code and VASP agreed within 0.05 eV on a centre and 1 point on a share nine times in ten, but another choice of orbitals often changes a share by 10 to 60% of itself, and typically moves a centre by 0.1 eV, or by 0.3 for an early metal's d and 0.7 for a metal's p."}, "notes": ["Our DFT code projects the states on free atoms' orbitals, made orthogonal by Löwdin's method, and our own script averages over energy, so counts and shares are approximate.", "A shell's centre is the mean energy of the middle 80% of its filled states, over all its element's atoms, and its marks are the means around their 10% and 90% points. Its count includes its share of the bonds, so a formally empty shell has one too.", "What a shell has below the lowest energy that is counted, as in the 2s bands of N, O and F, is left out, so its count can be short.", "Energies are from the valence-band top, and states are counted down to −12 eV. A shell may have gaps between its marks, so its centre is a mean and needn't be a level. Weight in a distant band can pull a mark far out, and the centre too.", "The shares of the highest filled and the lowest empty state are means over any states that are degenerate with them. Those within 0.3 eV can differ, since a flatter band nearby can outweigh that state.", "The rest of the states lies in shells that aren't named, such as most elements' outer s, or in no orbital, as between the atoms. Most metals' empty p shells aren't projected on, so their neighbours' counts and shares take in part of that weight.", "These states are calculated without spin–orbit coupling, which would split I 5p.", "The remaining notes are on the crystal's structure and ground state.", "r²SCAN can choose the wrong magnetic order, or give one to a crystal that really has none."], "caution": "The crystal's structure or ground state is in some doubt; see the notes after the results.", "structure": {"cell": {"a": 5.91, "b": 4.908, "c": 9.898, "beta": 97.13}, "sites": [["Ag", "2a", 0.2228, 0, 0.2443], ["I", "2a", 0.2634, 0.5984, 0.5719], ["I", "2a", 0.2623, 0.0809, 0.9049], ["O", "2a", 0.0255, 0.8037, 0.6089], ["O", "2a", 0.1122, 0.3223, 0.7816], ["O", "2a", 0.1488, 0.2169, 0.0553], ["O", "2a", 0.354, 0.7984, 0.4313], ["O", "2a", 0.4638, 0.7461, 0.0833], ["O", "2a", 0.473, 0.7439, 0.7057]], "relaxed_in": "r²SCAN", "starting_structure": "a guess, made by putting other elements into another crystal's structure, and relaxing or resizing it with learned potentials"}, "values": {"filled_shells": {"Ag 4d": {"electrons_per_atom": 9.4, "centre_eV": -2.75, "lower_mark_eV": -4.9, "upper_mark_eV": -0.8}, "I 5p": {"electrons_per_atom": 2.2, "centre_eV": -5.5, "lower_mark_eV": -7.4, "upper_mark_eV": -2.2}, "O 2p": {"electrons_per_atom": 4.9, "centre_eV": -2.91, "lower_mark_eV": -6.2, "upper_mark_eV": -0.9}}, "shares_within_0.3_eV_of_the_valence_band_top_percent": {"O 2p": 59, "Ag 4d": 32, "I 5p": 3, "the rest": 5}, "shares_within_0.3_eV_of_the_conduction_band_bottom_percent": {"Ag 4d": 45, "O 2p": 44, "I 5p": 4, "the rest": 6}, "shares_of_the_highest_filled_state_percent": {"O 2p": 61, "Ag 4d": 31, "I 5p": 3, "the rest": 6}, "shares_of_the_lowest_empty_state_percent": {"Ag 4d": 46, "O 2p": 42, "I 5p": 6, "the rest": 6}}, "ground_state": {"method": "r²SCAN", "program": "our DFT code", "energy_above_hull_meV_per_atom": 24, "magnetic_order": "antiferromagnetic"}, "notes_on_the_results": {"notes": ["The remaining notes are on the crystal's structure and ground state.", "Without a U, the gap in r²SCAN of a compound with moments on an open d shell can be several times too narrow."]}, "run_times": {"this_property": ["Our DFT code, r²SCAN single point with density of states (36 atoms, 54 k-points, 432-point k-mesh for the density of states, spin-polarised): 9.5 min on 16 vCPUs (Intel Xeon)."]}}